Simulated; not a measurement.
{"title": "Ordered monolayers of R–C≡CH (R = octyl) on bare Pt(111)", "method": "Plane-wave PAW DFT in VASP 6.6.1, at 0 K with no vibrations. rev-vdW-DF2 relaxed the structures, and r²SCAN+rVV10, optB88-vdW and BEEF-vdW are single points on those. The three vdW-DFs use VASP's recommended PAW datasets at 500 eV, and r²SCAN+rVV10 harder ones at 600 eV. The single points have real-space projectors, a dipole correction and on a metal a finer mesh of k-points than the relaxations. Smearing is Gaussian, of 0.15 eV on a metal and otherwise 0.03, and energies are extrapolated to none. At each density, rigid molecules with extended chains were packed from random starts, the learned potential PET-MAD-S with D3 relaxed and varied the best of those, and DFT relaxed the lowest few. The free molecule is the lowest of up to four conformers, with its chain extended. Where a layer seemed to lie too high it had a further start, which was built from a like layer with another tail or on a like face, or came from a longer search on the potential.", "known_errors": "This kind of calculation missed our marks against measured monolayers, each of which was compared at its measured density, or else at the one with the lowest energy per molecule. For 33 layers the change of work function was off by 0.5 to 0.6 eV (69 to 87%, by the functional), mostly too negative, which is about as poor as guessing one value. Only 8 of those were measured from a clean face, and there rev-vdW-DF2 was off by 0.4 eV (56%). The tilts of 22 were off by 23° (109%), mostly too large. The thicknesses of 13 were off by 18%, and the densities of 18 by 19%, both mostly too small. The energies are unchecked. A second, harder search of 55 random layers found a packing over 0.1 eV lower for 3 of them, by up to 0.3 eV (16%). It moved their changes of work function, which depend strongly on the packing, by about 0.14 eV (12%) on average, and by up to 1.6 eV. Finer k-points moved 16 layers' energies by at most 0.02 eV (0.3% on average). The layer is a perfect crystal with at most three molecules in its cell, on a flat face. So small a cell can space the heads unevenly, which overstates a layer's crowding. A real layer has disordered chains, domains and pinholes, and may rebuild the face, as thiolates do on Cu, Ag and Au by binding adatoms. The search started from the stated form of the head, with acidic protons free to move, so another form may be lower. No barrier to forming the layer, or to its falling apart, was calculated. The energies leave out the entropy that a gas loses on binding, and any solvent, so they don't by themselves say which density forms. ", "face": {"name": "bare Pt(111)", "made": "The slab was cut from the bulk crystal, with 4 atomic layers. The lowest 2 are held at the bulk's places. It keeps the lattice constants of r²SCAN+rVV10, and was relaxed again in each layer's own cell."}, "molecule": {"formula": "C₁₀H₁₈", "smiles": "C#CCCCCCCCC", "R": "octyl"}, "equation": "R–C≡CH → RCC* + ½ H₂", "notation": "* marks what is on the face, and a negative energy is downhill from the clean face and the gas. A tilt is from the face's normal, and the thickness runs from the clean face's highest atom to each molecule's highest, both other than H, and is averaged over the cell's molecules. The change of work function is that of the vacuum level over the face, against that under the slab.", "layers": [{"molecules_per_nm²": 5.0, "area_per_molecule_Å²": 20.0, "molecules_in_the_cell": 1, "k_points": "10×10", "energy_of_the_equation_per_molecule_eV": {"rev-vdW-DF2": -1.83, "r²SCAN+rVV10": -2.12, "optB88-vdW": -1.95}, "energy_per_area_in_rev-vdW-DF2_eV_per_nm²": -9.1, "change_of_work_function_eV": {"rev-vdW-DF2": -2.29, "r²SCAN+rVV10": -2.3, "optB88-vdW": -2.24}, "work_function_of_the_clean_slab_eV": {"rev-vdW-DF2": 5.99, "r²SCAN+rVV10": 5.84, "optB88-vdW": 5.99, "BEEF-vdW": 5.92}, "tilt_of_each_tail_degrees": [35], "thickness_Å": 10.3, "gauche_bonds_within_the_cell's_tails": 0, "each_molecule's_bonds_to_the_face_Å": ["C–Pt 1.99, C–Pt 2.01, C–Pt 2.11, C–Pt 2.12, C–Pt 2.14"], "packings_relaxed_with_the_potential": 51, "DFT's_other_packings_above_it_eV_per_molecule": [0.13, 0.13, 0.21]}, {"molecules_per_nm²": 4.28, "area_per_molecule_Å²": 23.4, "molecules_in_the_cell": 2, "k_points": "4×9", "energy_of_the_equation_per_molecule_eV": {"rev-vdW-DF2": -1.92, "r²SCAN+rVV10": -2.19, "optB88-vdW": -2.03, "BEEF-vdW": -1.22}, "energy_per_area_in_rev-vdW-DF2_eV_per_nm²": -8.2, "change_of_work_function_eV": {"rev-vdW-DF2": -2.2, "r²SCAN+rVV10": -2.22, "BEEF-vdW": -2.05}, "work_function_of_the_clean_slab_eV": {"rev-vdW-DF2": 5.99, "r²SCAN+rVV10": 5.84, "optB88-vdW": 5.99, "BEEF-vdW": 5.92}, "tilt_of_each_tail_degrees": [45, 38], "thickness_Å": 9.7, "gauche_bonds_within_the_cell's_tails": 0, "each_molecule's_bonds_to_the_face_Å": ["C–Pt 1.98, C–Pt 2.03, C–Pt 2.03, C–Pt 2.23"], "packings_relaxed_with_the_potential": 80, "DFT's_other_packings_above_it_eV_per_molecule": [0.13, 0.15, 0.18], "notes_on_the_results": {"doubts": ["One of the face's Pt has moved by 0.9 Å under the layer, and the values include that change of the face."]}}, {"molecules_per_nm²": 3.75, "area_per_molecule_Å²": 26.7, "molecules_in_the_cell": 1, "k_points": "8×9", "energy_of_the_equation_per_molecule_eV": {"rev-vdW-DF2": -1.89, "r²SCAN+rVV10": -2.15, "optB88-vdW": -1.96, "BEEF-vdW": -1.22}, "energy_per_area_in_rev-vdW-DF2_eV_per_nm²": -7.1, "change_of_work_function_eV": {"rev-vdW-DF2": -2.35, "r²SCAN+rVV10": -2.37, "optB88-vdW": -2.32, "BEEF-vdW": -2.18}, "work_function_of_the_clean_slab_eV": {"rev-vdW-DF2": 5.99, "r²SCAN+rVV10": 5.85, "optB88-vdW": 6.0, "BEEF-vdW": 5.92}, "tilt_of_each_tail_degrees": [49], "thickness_Å": 8.8, "gauche_bonds_within_the_cell's_tails": 0, "each_molecule's_bonds_to_the_face_Å": ["C–Pt 2.02, C–Pt 2.03, C–Pt 2.06, C–Pt 2.19"], "packings_relaxed_with_the_potential": 59, "DFT's_other_packings_above_it_eV_per_molecule": [0.04, 0.06]}], "between_the_densities": {"molecules_per_nm²_with_the_lowest_energy_per_molecule": {"rev-vdW-DF2": 4.28, "r²SCAN+rVV10": 4.28, "optB88-vdW": 4.28, "BEEF-vdW": 4.28}, "one_density_is_within_0.05_eV_of_the_lowest_in_every_method": true, "energy_of_each_added_molecule_eV": {"from 3.75 to 4.28 per nm²": {"rev-vdW-DF2": -2.1, "r²SCAN+rVV10": -2.5, "optB88-vdW": -2.5, "BEEF-vdW": -1.2}, "from 4.28 to 5.00 per nm²": {"rev-vdW-DF2": -1.3, "r²SCAN+rVV10": -1.7, "optB88-vdW": -1.5}}, "note": "An added molecule's energy is a small difference between two layers, which magnifies their errors several times."}, "structure_of_one_layer": {"molecules_per_nm²": 5.0, "cell_Å": [[-4.163, 2.404, 0.0], [0.0, -4.807, 0.0], [0.0, 0.0, 36.0]], "atoms_Å": ["Pt -1.39 -0.80 1.00 held", "Pt 0.00 -1.60 3.27 held", "Pt -2.73 -0.03 5.58", "Pt -1.21 -0.83 7.87", "Pt -2.78 1.60 1.00 held", "Pt -1.39 0.80 3.27 held", "Pt -4.11 2.34 5.59", "Pt -2.69 -3.40 8.59", "Pt 0.00 -3.21 1.00 held", "Pt -2.78 -1.60 3.27 held", "Pt -1.37 -2.45 5.56", "Pt -4.20 -0.84 7.78", "C -2.84 -1.46 9.09", "C -2.24 -0.34 9.69", "C -1.89 -0.24 11.15", "C -0.85 0.76 11.65", "C -1.18 1.14 13.10", "C -0.19 2.05 13.81", "C -0.66 2.41 15.22", "C 0.29 3.32 16.00", "C -0.23 3.68 17.39", "C 0.72 4.56 18.19", "H -2.86 0.01 11.62", "H -1.64 -1.26 11.51", "H 0.16 0.32 11.57", "H -0.85 1.65 10.99", "H -2.18 1.63 13.10", "H -1.30 0.21 13.69", "H 0.80 1.56 13.86", "H -0.04 2.98 13.23", "H -1.65 2.90 15.16", "H -0.82 1.48 15.80", "H 1.28 2.82 16.08", "H 0.47 4.24 15.42", "H -0.43 2.75 17.95", "H -1.20 4.18 17.29", "H 0.94 5.50 17.65", "H 1.69 4.05 18.36", "H 0.30 4.82 19.17"]}, "run_times": ["rev-vdW-DF2 relaxation of a molecule in VASP, with the learned potential PET-MAD-S choosing the steps (28 atoms): 249 s on 32 vCPUs (AMD EPYC).", "single points of a molecule in VASP, in rev-vdW-DF2, optB88-vdW, BEEF-vdW (28 atoms): 320 s on 32 vCPUs (AMD EPYC).", "single points of a molecule in VASP, in r²SCAN+rVV10 (28 atoms): 280 s on 32 vCPUs (AMD EPYC).", "rev-vdW-DF2 relaxation of a molecule in VASP, with the learned potential PET-MAD-S choosing the steps (2 atoms): 160 s on 8 vCPUs (AMD EPYC).", "single points of a molecule in VASP, in rev-vdW-DF2, optB88-vdW, BEEF-vdW (2 atoms): 206 s on 8 vCPUs (AMD EPYC).", "single points of a molecule in VASP, in r²SCAN+rVV10 (2 atoms): 183 s on 8 vCPUs (AMD EPYC).", "search over packings with the learned potential PET-MAD-S and D3, 2 runs (39 to 43 atoms): 178 to 224 s each on 16 vCPUs (AMD EPYC).", "rev-vdW-DF2 relaxation in VASP, with the learned potential PET-MAD-S choosing the steps, 14 runs (12 to 43 atoms): 625 to 3,145 s each on 16 vCPUs (AMD EPYC, Intel Xeon).", "single points in VASP, in rev-vdW-DF2, optB88-vdW, BEEF-vdW, 7 runs (12 to 43 atoms): 1,459 to 2,528 s each on 16 vCPUs (AMD EPYC, Intel Xeon).", "single points in VASP, in r²SCAN+rVV10, 6 runs (12 to 82 atoms): 1,723 to 5,137 s each on 32 vCPUs (AMD EPYC, Intel Xeon).", "single points in VASP, in rev-vdW-DF2, with spin, 2 runs (39 to 43 atoms): 735 to 798 s each on 16 vCPUs (AMD EPYC).", "search over packings with the learned potential PET-MAD-S and D3 (82 atoms): 638 s on 32 vCPUs (AMD EPYC).", "rev-vdW-DF2 relaxation in VASP, with the learned potential PET-MAD-S choosing the steps, 4 runs (82 atoms): 1,803 to 7,385 s each on 32 vCPUs (AMD EPYC, Intel Xeon).", "single points in VASP, in rev-vdW-DF2, optB88-vdW, BEEF-vdW (82 atoms): 2,674 s on 32 vCPUs (AMD EPYC).", "single points in VASP, in rev-vdW-DF2, with spin (82 atoms): 1,060 s on 32 vCPUs (Intel Xeon)."]}